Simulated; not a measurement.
{"title": "Diffusion of Mo through TaSi₂, as an interstitial", "series": ["Guests in TaSi₂, between the sites", "Mo in silicides, between the sites"], "method": "Plane-wave PAW DFT in our DFT code, in a neutral periodic cell of the ideal crystal, of fixed size, at 0 K, with no zero-point energy or spin–orbit coupling. The learned potential PET-OMat-S 1.0 proposed starting structures, and gives none of the values. r²SCAN relaxed them with quicker settings: a 2×2×2 k-mesh, a smearing of 0.2 eV, coarser grids, larger cores for a host's late metals, and plane waves that fade out around 390 eV. r²SCAN's energies are single points at those structures, on a 5×5×5 mesh (interpolated from a coarser one) with that cutoff at 450 eV and a search for lower electronic and magnetic states, and are extrapolated from a smearing of 0.1 eV to none. PBEsol, RPBE and optB86b-vdW gave single points on the coarse mesh, with spin only where r²SCAN has moments and with those structures stretched to each one's own lattice, and take r²SCAN's correction for the mesh. Tantalum has 13 valence electrons.", "search": "The potential found 15 forms and tried 74 paths between them. r²SCAN then made 26 relaxations, screened the saddles that could matter by single points, and made 12 climbing-image elastic bands, from bent starts. No saddle's vibrations were calculated. The search lets the guest push out a host atom that stays near, but adds no other defect to the ideal crystal. This is diffusion through the perfect lattice, while in a real film grain boundaries are often much faster.", "definitions": "The migration barrier is the highest saddle of the lowest path found on which the guest can travel without end, over the defect's lowest form. The highest saddle over the guest's own element is the solution energy plus the barrier. The guest comes from body-centred cubic Mo. A relaxation volume is by how much the defect would swell the crystal at a fixed shape (which the bulk modulus also assumes), and directions are on the conventional cell's three axes.", "known_errors": "Interstitials' barriers in compounds haven't been checked against measurements. In tests, a final mesh 1.6 times as dense moved 9 barriers by 0.01 eV on average (0.4% of their size, and 0.03 eV at most), and 21 vacancies' formation energies by 0.03 eV on average (1.4% of their size, and 0.13 eV at most). Cells of twice the size moved 14 barriers by 0.09 eV on average (3.0% of their size, and 0.39 eV at most), and 12 vacancies' formation energies by 0.07 eV on average (2.3% of their size, and 0.29 eV at most). VASP in our DFT code's place moved 7 barriers by 0.01 eV on average (0.3% of their size, and 0.02 eV at most), and 4 vacancies' formation energies by 0.01 eV on average (0.3% of their size, and 0.02 eV at most). The search can miss a lower path or form. Of 53 routes that a test searched again, twice as hard and with other potentials, 4 ended with a saddle or a resting form over 0.1 eV lower, and 2 with one that much higher, by up to 23% of the barrier. ", "host": {"name": "TaSi₂", "structure": "CrSi₂ type", "space_group": "P6_222 (180)", "r²SCAN lattice constants, Å": [4.777, 4.777, 6.556], "r²SCAN bulk modulus, GPa": 196, "supercell": "162 sites, at least 13.11 Å from their images", "formation energy, eV per atom": {"r²SCAN": -0.46, "PBEsol": -0.58, "RPBE": -0.44, "optB86b-vdW": -0.45}, "r²SCAN mean Bader charges, e": {"Ta": 0.94, "Si": -0.47}, "r²SCAN chemical potentials, in eV from the pure elements'": {"Ta-rich": {"Ta": 0.0, "Si": -0.69}, "Si-rich": {"Ta": -1.38, "Si": 0.0}}}, "values": {"migration barrier, eV": {"r²SCAN": 1.11, "PBEsol": 1.1, "RPBE": 1.14, "optB86b-vdW": 1.16}, "solution energy, eV": {"r²SCAN": 5.14, "PBEsol": 5.1, "RPBE": 4.7, "optB86b-vdW": 4.8}, "highest saddle over the guest's own element, eV": {"r²SCAN": 6.25, "PBEsol": 6.2, "RPBE": 5.85, "optB86b-vdW": 5.96}, "directions": "That barrier is for travel in all three dimensions.", "agreement": "r²SCAN, PBEsol, RPBE and optB86b-vdW put the migration barrier from 1.10 to 1.16 eV, a spread of 5% of r²SCAN's value."}, "rates": {"about": "Each is log₁₀ of a rate in s⁻¹, as ν exp(−E/kT) with that functional's energy. ν is 3.3 THz, the frequency in a sine-shaped well of the limiting hop's r²SCAN height, length and mass. That leaves out the entropy and the number of equivalent hops, which can add two or more decades, and an error of 0.1 eV is 0.75 decades at 400 °C.", "one interstitial's passages over the highest saddle": {"100 °C": {"r²SCAN": -2.5, "PBEsol": -2.3, "RPBE": -2.9, "optB86b-vdW": -3.2}, "400 °C": {"r²SCAN": 4.2, "PBEsol": 4.3, "RPBE": 4.0, "optB86b-vdW": 3.8}, "800 °C": {"r²SCAN": 7.3, "PBEsol": 7.4, "RPBE": 7.2, "optB86b-vdW": 7.1}}}, "the lowest form, in r²SCAN": {"form": "The guest lies off the sites, 1.74 Å from the nearest.", "guest's nearest atoms' distances, Å": {"Si": [2.24, 2.24, 2.26, 2.26], "Ta": [2.62, 2.62, 2.81, 2.82]}, "guest's Bader charge, e": -1.12, "guest's Bader volume, Å³": 16.5, "guest's moment, μB": 0.0, "relaxation volume, Å³": 25.9, "atoms around the guest (x y z from it, Å)": "Si 1.67 0.56 -1.38; Si -1.67 0.56 1.39; Si -1.50 -1.04 -1.33; Si 1.51 -1.03 1.34; Ta -1.32 1.99 -1.08; Ta 1.31 1.99 1.09; Ta 1.28 -2.26 -1.09; Ta -1.27 -2.26 1.10; Ta 0.01 -0.14 -3.24; Ta 0.00 -0.14 3.25"}, "the highest saddle, in r²SCAN": {"on a hop in which": "the guest moves 1.64 Å, an atom of Si moves 1.13 Å and an atom of Si moves 1.03 Å", "guest's nearest atoms' distances, Å": {"Si": [2.27, 2.33, 2.33, 2.52, 2.94], "Ta": [2.54, 2.74, 2.83]}, "guest's moment, μB": 0.0, "relaxation volume, Å³": 24.2, "atoms around the guest (x y z from it, Å)": "Si 1.81 1.27 -0.52; Si -2.00 0.28 -1.17; Si 0.41 -1.22 1.95; Si 0.20 1.73 1.82; Ta 1.68 -1.86 -0.41; Ta -0.90 2.55 -0.45; Ta -2.14 0.39 1.82; Si 1.45 -0.31 -2.54; Si -0.65 1.17 -2.79; Ta -0.88 -1.66 -2.57; Si -0.91 -3.05 -0.37; Ta 2.67 0.28 1.76"}, "path": {"about": "Energies here are r²SCAN's with the quicker settings, over form A, which is the lowest with the final ones. These hops can be repeated without end, and each round advances the guest by 2.19 Å along [0 0 1] on average.", "forms": {"A": {"energy, eV": 0.0, "form": "The guest lies off the sites, 1.74 Å from the nearest."}, "B": {"energy, eV": 0.41, "form": "The guest lies off the sites, 1.28 Å from the nearest. Empty or shared sites: Si (1.3 Å from the guest), Si (1.3 Å from the guest). An atom of Si (2.3 Å from the guest) lies off the sites, 2.26 Å from an atom of Si. An atom of Si (2.3 Å from the guest) lies off the sites, 2.26 Å from an atom of Si."}, "C": {"energy, eV": 0.39, "form": "The guest lies off the sites, 1.31 Å from the nearest. Empty or shared sites: Si (1.3 Å from the guest), Si (1.3 Å from the guest). An atom of Si lies off the sites, 2.23 Å from the guest. An atom of Si lies off the sites, 2.23 Å from the guest."}}, "hops": [{"from": "A", "to": "B", "in which": "the guest moves 1.12 Å and an atom of Si moves 1.07 Å", "top, eV": 0.67}, {"from": "B", "to": "C", "in which": "the guest moves 1.64 Å, an atom of Si moves 1.13 Å and an atom of Si moves 1.03 Å", "top, eV": 1.1}, {"from": "C", "to": "B", "in which": "the guest moves 1.64 Å, an atom of Si moves 1.13 Å and an atom of Si moves 1.03 Å", "top, eV": 1.1}, {"from": "B", "to": "A", "in which": "the guest moves 1.12 Å and an atom of Si moves 1.07 Å", "top, eV": 0.67}]}, "run_times": ["r²SCAN relaxation of the perfect supercell, in our DFT code (162 atoms): 145 s on 16 vCPUs (AMD EPYC).", "r²SCAN single points at the full cutoff, on the fine mesh with a search for lower electronic states, and on the coarse mesh, in our DFT code, 3 runs (162 to 163 atoms): 478 to 1,244 s each on 32 vCPUs (AMD EPYC, Intel Xeon).", "single points in PBEsol, RPBE, optB86b-vdW, in our DFT code, 2 runs (162 to 163 atoms): 154 to 592 s each on 8 vCPUs (AMD EPYC).", "relaxations of a reference crystal or molecule in each functional, in our DFT code, 8 runs (1 to 9 atoms): 5 to 46 s each on 8 vCPUs (AMD EPYC).", "a search for forms and paths with the learned potential PET-OMat-S 1.0, which only proposes structures (163 atoms): 1,390 s on 8 vCPUs (Intel Xeon).", "a stretch of the search for the lowest path, which is many r²SCAN relaxations and elastic bands, in our DFT code, 6 runs (163 atoms): 3 to 3,958 s each on 16 vCPUs (AMD EPYC, Intel Xeon)."]}